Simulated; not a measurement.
{"formula": "Fr3InSb2", "space_group": "Ibam", "property": "orbital make-up of the electronic states", "method": {"name": "r²SCAN+rVV10, with Löwdin's projections of the states", "program": "our DFT code", "known_error": "In our tests on 61 crystals, our DFT code and VASP agreed within 0.05 eV on a centre and 1 point on a share nine times in ten, but another choice of orbitals often changes a share by 10 to 60% of itself, and typically moves a centre by 0.1 eV, or by 0.3 for an early metal's d and 0.7 for a metal's p."}, "notes": ["Our DFT code projects the states on free atoms' orbitals, made orthogonal by Löwdin's method, and our own script averages over energy, so counts and shares are approximate.", "A shell's centre is the mean energy of the middle 80% of its filled states, over all its element's atoms, and its marks are the means around their 10% and 90% points. Its count includes its share of the bonds, so a formally empty shell has one too.", "Energies are from the valence-band top, and states are counted down to −17 eV. A shell may have gaps between its marks, so its centre is a mean and needn't be a level. Weight in a distant band can pull a mark far out, and the centre too.", "The shares of the highest filled and the lowest empty state are means over any states that are degenerate with them. Those within 0.3 eV can differ, since a flatter band nearby can outweigh that state.", "These states are calculated without spin–orbit coupling, which would split In 5p and Sb 5p.", "The remaining notes are on the crystal's structure and ground state.", "Nearly all the compounds of Fr from which the hull is built are copies of like elements' compounds, so a missing competing phase is likelier than usual.", "Without spin–orbit coupling, a narrow gap in r²SCAN+rVV10 of a compound of Sb, Te, Hg or Tl can be too wide as well as too narrow."], "caution": "Some of these results are doubtful; see the notes after them.", "structure": {"cell": {"a": 9.04, "b": 16.549, "c": 7.721}, "sites": [["Fr", "4a", 0, 0, 0.25], ["Fr", "8j", 0.2201, 0.3277, 0], ["In", "4b", 0.5, 0, 0.25], ["Sb", "8j", 0.1745, 0.5932, 0]], "relaxed_in": "r²SCAN+rVV10", "starting_structure": "a guess, made by putting other elements into another crystal's structure, with its cell estimated from like compounds, by learned potentials and a fit to DFT's volumes"}, "values": {"filled_shells": {"In 5s": {"electrons_per_atom": 1.2, "centre_eV": -5.19, "lower_mark_eV": -9.5, "upper_mark_eV": -3.9}, "In 5p": {"electrons_per_atom": 1.9, "centre_eV": null, "lower_mark_eV": null, "upper_mark_eV": -0.9}, "Sb 5s": {"electrons_per_atom": 1.7, "centre_eV": -8.1, "lower_mark_eV": -9.6, "upper_mark_eV": -5.4}, "Sb 5p": {"electrons_per_atom": 4.2, "centre_eV": -1.07, "lower_mark_eV": -3.8, "upper_mark_eV": -0.2}}, "shares_within_0.3_eV_of_the_valence_band_top_percent": {"Sb 5p": 89, "In 5p": 1, "the rest": 10}, "shares_within_0.3_eV_of_the_conduction_band_bottom_percent": {"Sb 5s": 19, "Sb 5p": 14, "In 5s": 2, "the rest": 65}, "shares_of_the_highest_filled_state_percent": {"Sb 5p": 92, "the rest": 8}, "shares_of_the_lowest_empty_state_percent": {"Sb 5s": 23, "Sb 5p": 3, "In 5s": 2, "the rest": 73}}, "ground_state": {"method": "r²SCAN+rVV10", "program": "our DFT code", "energy_above_hull_meV_per_atom": 0, "magnetic_order": "none"}, "notes_on_the_results": {"notes": ["Part of In 5p lies far down, among the s bands, which pull its lower mark down to −9.0 eV, and can pull its centre too, which comes out at −3.38 eV, so neither is given as a value.", "The rest of the states lies in shells that aren't named, such as most elements' outer s, or in no orbital, as between the atoms. At the conduction-band bottom it is so large that the named shells are a poor description. Most metals' empty p shells aren't projected on, so their neighbours' counts and shares take in part of that weight."]}, "run_times": {"this_property": ["Our DFT code, r²SCAN+rVV10 single point with density of states (12 atoms, 5×5×5 k-mesh, 8×8×8 k-mesh for the density of states): 1.9 min on 16 vCPUs (Intel Xeon)."]}}